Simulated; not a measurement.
{"material": "amorphous Ta₄₄Al₂₆Si₂₀Ti₁₀ oxide", "family": "silicate, aluminate and oxynitride glasses", "design": {"Al": 26, "Mg": 0, "Sr": 0, "La": 0, "Y": 0, "Sc": 0, "Ta": 44, "Ti": 10, "nitrogen": 0}, "nominal_atomic_percent": {"Ta": 14.24, "Al": 8.41, "Si": 6.47, "Ti": 3.24, "O": 67.64}, "method": "One small cell of this glass, which a learned potential quenched from the melt. r²SCAN in the DFT code relaxed the atoms without spin, in a cell whose volume the potential had set, and HSE06 was run on the result. A gap lies between a cell's highest filled and lowest empty levels at Γ, so tail and defect states count. The formation energy is from the elements' crystals and O₂ and N₂ molecules, with no correction. The quench is many orders of magnitude faster than any real melt's, and the glass has no hydrogen or pores, so a deposited film may be denser or lighter. This composition may crystallise or unmix when it is really melted.", "check_against_measurements": "None of these values has been checked against measurements.", "atoms_in_the_cell": {"Al": 7, "O": 54, "Si": 5, "Ta": 11, "Ti": 3}, "shows_crystalline_order": false, "formation_energy_ev_per_atom": -3.003, "r2scan_gap_ev": 3.481, "hse06_gap_ev": 4.787, "relaxation": {"converged": true, "steps": 11, "energy_change_ev": -0.229, "largest_force_left_ev_per_angstrom": 0.037}, "structure_from_the_learned_potential": {"cubic_cell_side_angstrom": 10.59, "positions_angstrom": {"Al": [[6.146, 7.809, 10.355], [4.355, 6.188, 2.095], [6.793, 1.986, 9.07], [2.171, 2.068, 4.753], [9.119, 0.584, 9.846], [7.269, 4.157, 7.031], [9.407, 0.749, 7.212]], "O": [[5.576, 6.17, 0.796], [5.178, 1.685, 8.526], [0.619, 8.122, 1.427], [3.212, 6.628, 6.086], [3.605, 1.315, 5.583], [3.803, 0.194, 10.073], [9.769, 9.991, 8.342], [6.545, 2.82, 6.164], [5.152, 6.287, 3.678], [5.867, 0.41, 5.013], [2.885, 9.882, 1.725], [4.464, 4.166, 5.369], [2.422, 1.492, 8.306], [3.215, 2.333, 3.35], [1.247, 3.699, 9.096], [5.553, 8.203, 6.123], [9.876, 4.301, 4.035], [0.673, 8.17, 7.152], [3.996, 10.132, 7.513], [0.029, 1.491, 9.762], [3.601, 4.62, 1.672], [3.838, 4.694, 9.475], [6.828, 3.798, 8.751], [5.434, 1.165, 1.63], [1.78, 6.198, 10.504], [6.354, 6.435, 9.07], [2.22, 8.737, 10.013], [9.129, 0.172, 5.622], [8.148, 1.234, 8.285], [4.694, 8.478, 0.38], [9.333, 6.429, 1.99], [5.806, 3.418, 0.617], [7.538, 8.011, 0.783], [3.024, 7.262, 2.355], [6.499, 8.851, 8.859], [1.833, 3.464, 5.734], [9.372, 9.98, 0.509], [5.895, 2.915, 3.284], [0.093, 2.014, 7.238], [6.476, 5.723, 6.551], [2.897, 2.533, 0.467], [8.639, 7.725, 7.511], [0.657, 4.157, 1.305], [0.381, 1.86, 4.496], [8.449, 1.335, 2.848], [0.759, 10.167, 3.332], [0.413, 5.517, 6.207], [7.642, 1.492, 0.017], [10.369, 7.69, 9.58], [8.947, 3.947, 6.721], [3.298, 9.258, 4.508], [8.2, 3.713, 1.635], [1.055, 7.607, 4.295], [8.896, 9.236, 3.226]], "Si": [[1.131, 7.673, 10.517], [9.993, 8.39, 8.137], [3.856, 0.789, 8.6], [0.979, 2.141, 8.656], [3.452, 9.45, 0.267]], "Ta": [[4.561, 9.88, 5.745], [9.711, 0.357, 3.872], [2.169, 4.33, 0.044], [9.672, 4.643, 2.214], [5.232, 2.362, 4.974], [5.586, 4.847, 9.972], [4.229, 2.616, 1.784], [4.862, 5.981, 5.465], [9.143, 8.458, 1.554], [10.549, 3.697, 5.763], [2.079, 8.722, 3.038]], "Ti": [[7.131, 2.078, 1.735], [1.357, 6.986, 5.951], [6.806, 7.672, 7.614]]}}, "structure_relaxed_by_dft": {"cubic_cell_side_angstrom": 10.59, "positions_angstrom": {"Al": [[6.148, 7.791, 10.39], [4.375, 6.15, 2.129], [6.787, 2.007, 9.084], [2.147, 2.059, 4.757], [9.138, 0.62, 9.84], [7.227, 4.115, 7.0], [9.409, 0.791, 7.197]], "O": [[5.61, 6.144, 0.836], [5.173, 1.69, 8.56], [0.659, 8.166, 1.451], [3.195, 6.61, 6.111], [3.546, 1.258, 5.57], [3.836, 0.168, 10.077], [9.789, 10.022, 8.322], [6.455, 2.787, 6.146], [5.171, 6.244, 3.71], [5.804, 0.414, 4.973], [2.89, 9.859, 1.749], [4.422, 4.159, 5.368], [2.423, 1.464, 8.32], [3.258, 2.332, 3.384], [1.322, 3.699, 9.088], [5.57, 8.211, 6.162], [9.952, 4.35, 3.975], [0.674, 8.179, 7.153], [4.02, 10.136, 7.508], [0.027, 1.547, 9.745], [3.597, 4.599, 1.676], [3.874, 4.73, 9.512], [6.832, 3.802, 8.738], [5.469, 1.182, 1.659], [1.725, 6.189, 10.511], [6.352, 6.451, 9.099], [2.253, 8.724, 10.024], [9.111, 0.203, 5.605], [8.154, 1.255, 8.291], [4.696, 8.46, 0.404], [9.378, 6.44, 1.865], [5.777, 3.377, 0.596], [7.529, 8.074, 0.807], [3.058, 7.246, 2.388], [6.488, 8.841, 8.855], [1.823, 3.479, 5.701], [9.383, 10.018, 0.508], [5.855, 2.958, 3.284], [0.114, 2.053, 7.206], [6.437, 5.68, 6.571], [2.881, 2.526, 0.477], [8.645, 7.737, 7.548], [0.643, 4.121, 1.252], [0.357, 1.87, 4.437], [8.46, 1.359, 2.819], [0.767, 10.124, 3.45], [0.35, 5.518, 6.259], [7.652, 1.509, 0.032], [10.37, 7.769, 9.624], [8.875, 3.844, 6.598], [3.302, 9.198, 4.521], [8.193, 3.759, 1.624], [1.071, 7.506, 4.307], [8.897, 9.258, 3.175]], "Si": [[1.145, 7.693, 10.537], [10.007, 8.414, 8.144], [3.861, 0.772, 8.602], [0.995, 2.152, 8.633], [3.463, 9.439, 0.287]], "Ta": [[4.556, 9.856, 5.735], [9.712, 0.366, 3.872], [2.178, 4.336, 0.062], [9.685, 4.672, 2.162], [5.161, 2.346, 4.929], [5.616, 4.849, 9.995], [4.217, 2.599, 1.78], [4.837, 5.948, 5.484], [9.159, 8.485, 1.514], [10.55, 3.751, 5.707], [2.077, 8.69, 3.049]], "Ti": [[7.154, 2.104, 1.732], [1.359, 6.968, 5.963], [6.809, 7.669, 7.635]]}}, "run_times": ["a learned potential's quench at 7 K/ps in LAMMPS, 4 melts to a run, 4 runs (398 to 399 atoms): 3,572 to 4,182 s each on 4 vCPUs (AMD EPYC).", "a learned potential's quench of 6 small cells in LAMMPS (80 atoms): 170 s on 4 vCPUs (AMD EPYC).", "r²SCAN relaxation, 6 runs (78 to 81 atoms): 54 to 126 s each on 16 vCPUs (Intel Xeon).", "r²SCAN single point, 6 runs (78 to 81 atoms): 8 to 20 s each on 16 vCPUs (AMD EPYC, Intel Xeon).", "HSE06 single point, 6 runs (78 to 81 atoms): 25 to 41 s each on 16 vCPUs (Intel Xeon)."]}